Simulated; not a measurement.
{"material": "C2/m ZnV₂O₆(001) on Cmcm Al₂TiO₅(010)", "family": "junctions of semiconductors and insulators", "design": {"substrate": "Al2TiO5", "film": "ZnV2O6", "fit": 1}, "method": "One abrupt interface between two stoichiometric slabs in vacuum, at 0 K, with the film strained to the substrate. Indices are on the axes of each space group's standard setting. Each crystal was relaxed beforehand in r²SCAN+rVV10 in VASP. The learned potential PET-MAD ranked its faces and endings, and with D3 chose the arrangement, and but for magnetic metals and some other magnets set the film's thinning and inner displacements and each slab's far face, which DFT holds as they are. r²SCAN+rVV10 in our DFT code (PAW, 480 eV, dipole correction) relaxed up to 6 Å on each side of the interface, and the same atoms of each slab alone, for up to three pairs of endings. The values are those of the pair with the highest work of separation less the cost of its two cuts, which is the potential's less what the bare slabs gain in DFT. Band edges are those of the unstrained bulk crystals in HSE06, plus any spin–orbit shift from r²SCAN in VASP, lined up by the atoms' potentials in each slab's middle, and followed to the interface along any field there.", "check_against_measurements": {"summary": "The valence offsets were compared with published measurements on 103 pairs, whatever face was measured, and the conduction offsets on 40, many of them derived from measured gaps. They were 0.91 and 0.93 eV off (root mean square). Half of the valence offsets were within 0.38 eV, but 19 missed by over 1 eV, and the worst by 3.9 eV. Sorted afterwards, those with a face that is said to be made neutral by a partly filled plane, or with a warning of a field, did no better than predicting no change, and those with a gap of over 6 eV were about 1.2 eV off. The work and the dipole are unchecked. About a fifth of the library was added after this comparison: most of its magnets, ordered alloys and semimetals, every crystal of over 24 atoms, and those with Pr, Nd or a noble gas.", "properties": {"valence offset": {"bar": "missed, with a mean error in a change of 0.92 eV, against a bar of 0.35 and 1.76 for predicting no change", "least_change_taken_as_resolved": "0.95 eV"}, "conduction offset": {"bar": "missed, with a mean error in a change of 0.70 eV, against a bar of 0.35 and 1.42 for predicting no change", "least_change_taken_as_resolved": "0.95 eV"}}}, "known_limit": "Our DFT code often warns that a k-mesh, which is shifted off Γ, lacks the crystal's symmetry. For 107 bulk crystals with that warning, the HSE06 gaps were within 0.1 eV of VASP's. Its effect on the slabs is untested.", "warnings": ["Nothing tests how far the two crystals would react in time, or whether this interface could be grown. Other faces, endings or oxygen contents can give very different values."], "caution": "Some of these results are doubtful; see the notes after them.", "substrate": {"formula": "Al2TiO5", "space_group": "Cmcm", "lattice_lengths_A": [3.59, 9.327, 9.641], "face": "(010)", "cells_in_the_ending": 1, "outer_planes_before_relaxing": "O₂, Al₂ at 0.9 Å, TiO₂ at 1.3 Å, O₂ at 1.9 Å", "on_the_relaxed_bare_face": "each element's outermost atom lies at a depth of 0.0 Å for O, 1.0 Å for Ti and 1.1 Å for Al", "hse06_gap_eV": 4.72, "r2scan_rvv10_gap_without_spin_orbit_coupling_eV": 3.43, "spin_orbit_coupling_included": false, "bare_ionisation_energy_eV": 9.01, "bare_electron_affinity_eV": 4.29}, "film": {"formula": "ZnV2O6", "space_group": "C2/m", "lattice_lengths_A": [9.21, 3.495, 6.505], "face": "(001)", "cells_in_the_ending": 1, "outer_planes_before_relaxing": "O, V at 0.5 Å, O at 0.9 Å, O at 2.0 Å", "on_the_relaxed_bare_face": "each element's outermost atom lies at a depth of 0.0 Å for O, 0.6 Å for V and 2.7 Å for Zn", "note": "The lattice lengths are the unstrained crystal's, and the bare levels the strained film's.", "hse06_gap_eV": 3.58, "r2scan_rvv10_gap_without_spin_orbit_coupling_eV": 2.41, "spin_orbit_coupling_included": true, "bare_ionisation_energy_eV": 7.58, "bare_electron_affinity_eV": 4.0}, "fit": "2 cells of ZnV₂O₆(001) on 1 of Al₂TiO₅(010), with [010] along [100], in 34.6 Å² and 136 atoms; the film is strained by +4.7% and +2.7% in the plane and −3.5% along its normal", "values": {"valence_offset_eV": 1.66, "conduction_offset_eV": 0.53, "work_of_separation_J_per_m2": 1.24, "shortest_distance_across_A": 1.88, "interface_dipole_eV": 0.24, "alignment": "staggered (type II), with the lower conduction edge in Al₂TiO₅ and the higher valence edge in ZnV₂O₆"}, "standard_errors": {}, "definitions": {"valence_offset_eV": "The film's valence edge less the substrate's.", "conduction_offset_eV": "The film's conduction edge less the substrate's.", "work_of_separation_J_per_m2": "The energy to part the interface into two relaxed slabs, with the film still strained.", "shortest_distance_across_A": "The shortest distance between an atom of the substrate and one of the film.", "interface_dipole_eV": "How far joining raises the film's levels against the substrate's, from where a common vacuum level puts them."}, "search": ["the learned potential PET-MAD, with D3's dispersion, relaxed 32 placings, and has a work of separation of 1.29 J/m² for this one", "Al₂TiO₅ ends, before relaxing and in one cell of its face, in O₂, Al₂ at 0.9 Å, TiO₂ at 1.3 Å, O₂ at 1.9 Å", "ZnV₂O₆ ends, before relaxing and in one cell of its face, in O, V at 0.5 Å, O at 0.9 Å, O at 2.0 Å"], "other_endings": [], "bonding": "shortest distance across 1.88 Å (O–Al, the film's atom first); contacts within 1.17 times their covalent radii and 0.7 Å of both atoms' shortest: O–Al 2.9 per nm² at 1.88 Å, V–O 2.9 per nm² at 2.04 Å", "structure": {"cell_A": [[3.59, 0.0, 0.0], [0.0, 9.641, 0.0], [0.0, 0.0, 56.0]], "symbols": "O O Al Al Ti O O O O O O Ti Al Al O O O O Al Al Ti O O O O O O Ti Al Al O O O O Al Al Ti O O O O O O Ti Al Al O O O O Al Al Ti O O O O O O Ti Al Al O O O V O O Zn O O V O O V O O Zn O O V O O V O O Zn O O V O O V O O Zn O O V O O V O O Zn O O V O O V O O Zn O O V O O V O O Zn O O V O O V O O Zn O O V O", "substrate_atoms": 64, "positions_from_the_learned_potential_A": [[3.59, 3.85, 7.11], [3.59, 0.97, 7.11], [3.59, 9.21, 8.19], [3.59, 5.26, 8.19], [3.59, 2.41, 8.13], [1.79, 5.52, 8.38], [1.79, 8.95, 8.38], [3.59, 7.23, 8.84], [1.79, 2.41, 9.07], [3.59, 4.2, 9.69], [3.59, 0.62, 9.7], [1.79, 7.23, 9.65], [1.79, 0.65, 10.07], [1.79, 4.17, 10.07], [1.79, 5.93, 10.93], [1.79, 8.53, 10.93], [1.79, 3.68, 11.8], [1.79, 1.14, 11.8], [1.8, 9.1, 12.68], [1.8, 5.36, 12.68], [1.8, 2.41, 13.09], [0.0, 5.46, 13.11], [0.0, 9.0, 13.11], [1.8, 7.23, 13.55], [0.0, 2.41, 13.84], [1.8, 4.18, 14.28], [1.8, 0.64, 14.28], [0.0, 7.23, 14.3], [0.0, 0.54, 14.72], [0.0, 4.28, 14.72], [0.0, 5.95, 15.61], [0.0, 8.51, 15.61], [3.59, 3.69, 16.44], [3.59, 1.13, 16.44], [3.59, 9.1, 17.34], [3.59, 5.36, 17.34], [0.0, 2.41, 17.75], [1.8, 5.46, 17.78], [1.8, 9.0, 17.78], [0.0, 7.23, 18.22], [1.8, 2.41, 18.5], [3.59, 4.18, 18.95], [3.59, 0.64, 18.95], [1.8, 7.23, 18.97], [1.8, 0.54, 19.38], [1.8, 4.28, 19.38], [1.8, 5.96, 20.28], [1.79, 8.51, 20.26], [1.8, 3.73, 21.16], [1.79, 1.11, 21.13], [1.79, 9.02, 21.97], [1.8, 5.43, 22.0], [1.8, 2.41, 22.39], [0.0, 5.4, 22.48], [3.59, 9.03, 22.37], [1.8, 7.23, 22.89], [0.0, 2.33, 23.1], [1.8, 4.09, 23.84], [1.8, 0.71, 23.71], [3.59, 7.22, 23.75], [0.0, 0.52, 23.84], [0.01, 4.35, 24.12], [0.01, 5.98, 24.95], [3.59, 8.68, 24.88], [1.72, 2.16, 48.89], [3.53, 1.96, 48.29], [1.73, 5.24, 47.74], [3.52, 2.98, 46.97], [1.72, 4.05, 46.22], [3.53, 5.32, 45.56], [1.73, 3.01, 44.6], [1.73, 1.36, 44.15], [3.52, 1.11, 43.66], [3.52, 4.48, 42.91], [1.73, 4.21, 42.44], [1.73, 2.56, 42.02], [1.73, 5.01, 40.99], [1.73, 1.48, 40.4], [3.52, 2.74, 39.8], [3.52, 5.2, 38.78], [3.52, 3.55, 38.35], [1.73, 3.28, 37.88], [3.52, 1.84, 37.13], [1.73, 1.57, 36.65], [3.52, 4.73, 36.24], [1.73, 2.37, 35.2], [3.52, 3.65, 34.61], [1.73, 4.92, 34.02], [3.52, 2.56, 33.0], [1.73, 5.73, 32.57], [3.52, 5.46, 32.1], [1.72, 4.08, 31.29], [3.53, 3.84, 30.76], [3.5, 2.16, 30.36], [3.5, 4.62, 29.35], [1.84, 6.33, 28.6], [1.85, 2.44, 27.68], [1.79, 4.96, 27.13], [1.81, 3.5, 26.45], [0.01, 3.34, 25.72], [3.52, 6.98, 48.89], [1.73, 6.79, 48.29], [3.52, 0.42, 47.74], [1.72, 7.8, 46.97], [3.51, 8.87, 46.22], [1.73, 0.5, 45.56], [3.52, 7.83, 44.6], [3.53, 6.18, 44.15], [1.73, 5.93, 43.66], [1.73, 9.3, 42.91], [3.53, 9.03, 42.44], [3.52, 7.38, 42.02], [3.52, 0.19, 40.99], [3.52, 6.3, 40.4], [1.73, 7.56, 39.8], [1.73, 0.38, 38.78], [1.73, 8.37, 38.35], [3.52, 8.1, 37.88], [1.73, 6.66, 37.13], [3.53, 6.39, 36.65], [1.73, 9.55, 36.24], [3.52, 7.19, 35.2], [1.73, 8.47, 34.61], [3.52, 0.1, 34.02], [1.73, 7.38, 33.0], [3.52, 0.9, 32.57], [1.73, 0.64, 32.1], [3.53, 8.84, 31.37], [1.73, 8.56, 30.9], [1.74, 6.92, 30.47], [1.76, 9.38, 29.47], [2.93, 1.18, 28.84], [0.02, 7.13, 28.12], [0.12, 0.23, 27.38], [0.21, 8.31, 26.83], [1.84, 8.01, 26.55]], "relaxed_positions_A": [[3.59, 3.85, 7.11], [3.59, 0.97, 7.11], [3.59, 9.21, 8.19], [3.59, 5.26, 8.19], [3.59, 2.41, 8.13], [1.79, 5.52, 8.38], [1.79, 8.95, 8.38], [3.59, 7.23, 8.84], [1.79, 2.41, 9.07], [3.59, 4.2, 9.69], [3.59, 0.62, 9.7], [1.79, 7.23, 9.65], [1.79, 0.65, 10.07], [1.79, 4.17, 10.07], [1.79, 5.93, 10.93], [1.79, 8.53, 10.93], [1.79, 3.68, 11.8], [1.79, 1.14, 11.8], [1.8, 9.1, 12.68], [1.8, 5.36, 12.68], [1.8, 2.41, 13.09], [0.0, 5.46, 13.11], [0.0, 9.0, 13.11], [1.8, 7.23, 13.55], [0.0, 2.41, 13.84], [1.8, 4.18, 14.28], [1.8, 0.64, 14.28], [0.0, 7.23, 14.3], [0.0, 0.54, 14.72], [0.0, 4.28, 14.72], [0.0, 5.95, 15.61], [0.0, 8.51, 15.61], [3.59, 3.69, 16.44], [3.59, 1.13, 16.44], [3.59, 9.1, 17.34], [3.59, 5.36, 17.34], [0.0, 2.41, 17.75], [1.8, 5.46, 17.78], [1.8, 9.0, 17.78], [0.0, 7.23, 18.22], [1.8, 2.41, 18.5], [3.59, 4.18, 18.95], [3.59, 0.64, 18.95], [1.8, 7.23, 18.97], [1.8, 0.54, 19.38], [1.8, 4.28, 19.38], [1.8, 5.96, 20.28], [1.8, 8.51, 20.26], [1.8, 3.73, 21.14], [1.8, 1.12, 21.12], [1.8, 9.03, 21.97], [1.8, 5.42, 22.02], [1.8, 2.41, 22.4], [0.01, 5.39, 22.48], [3.59, 9.05, 22.36], [1.8, 7.23, 22.89], [0.01, 2.32, 23.11], [1.8, 4.09, 23.79], [1.8, 0.7, 23.68], [3.59, 7.21, 23.76], [0.01, 0.5, 23.85], [0.01, 4.34, 24.14], [0.01, 5.97, 24.96], [3.6, 8.68, 24.87], [1.69, 2.19, 48.92], [3.49, 2.0, 48.33], [1.69, 5.27, 47.78], [3.49, 3.01, 47.01], [1.68, 4.08, 46.26], [3.49, 5.36, 45.59], [1.69, 3.04, 44.63], [1.7, 1.39, 44.19], [3.49, 1.14, 43.69], [3.49, 4.51, 42.95], [1.7, 4.24, 42.47], [1.69, 2.59, 42.05], [1.69, 5.04, 41.02], [1.69, 1.51, 40.43], [3.49, 2.77, 39.84], [3.49, 5.23, 38.81], [3.49, 3.58, 38.39], [1.69, 3.31, 37.91], [3.49, 1.87, 37.16], [1.7, 1.6, 36.69], [3.49, 4.76, 36.27], [1.69, 2.4, 35.23], [3.49, 3.68, 34.64], [1.69, 4.95, 34.05], [3.49, 2.59, 33.03], [1.69, 5.76, 32.6], [3.49, 5.49, 32.13], [1.69, 4.11, 31.32], [3.48, 3.88, 30.8], [3.48, 2.21, 30.37], [3.45, 4.69, 29.39], [1.88, 6.26, 28.68], [1.87, 2.43, 27.72], [1.79, 4.96, 27.15], [1.81, 3.49, 26.5], [0.01, 3.33, 25.73], [3.48, 7.01, 48.92], [1.7, 6.82, 48.33], [3.49, 0.45, 47.78], [1.69, 7.83, 47.01], [3.48, 8.9, 46.26], [1.7, 0.53, 45.59], [3.49, 7.86, 44.63], [3.49, 6.21, 44.19], [1.69, 5.96, 43.69], [1.69, 9.33, 42.95], [3.49, 9.06, 42.47], [3.49, 7.41, 42.05], [3.49, 0.22, 41.02], [3.49, 6.33, 40.43], [1.69, 7.59, 39.84], [1.69, 0.41, 38.81], [1.69, 8.4, 38.39], [3.49, 8.13, 37.91], [1.69, 6.69, 37.16], [3.49, 6.42, 36.69], [1.69, 9.58, 36.27], [3.49, 7.22, 35.23], [1.69, 8.5, 34.64], [3.49, 0.13, 34.05], [1.69, 7.41, 33.03], [3.49, 0.94, 32.6], [1.69, 0.67, 32.13], [3.49, 8.87, 31.4], [1.69, 8.59, 30.93], [1.71, 6.95, 30.5], [1.71, 9.43, 29.5], [3.01, 1.13, 28.89], [0.03, 7.14, 28.16], [0.11, 0.21, 27.37], [0.21, 8.28, 26.86], [1.85, 7.97, 26.54]], "largest_force_eV_per_A": 0.039}, "notes_on_the_results": {"warnings": ["The slab of ZnV₂O₆ carries a field, by which its levels are put 0.16 eV lower at the interface than in its middle. The values are less sure for that."]}, "run_times": ["structure search with the learned potential PET-MAD and D3 (136 atoms): 242 s on 16 vCPUs (Intel Xeon).", "r²SCAN+rVV10 potentials and edges of a bulk crystal in our DFT code, 2 runs (9 to 16 atoms): 7 to 8 s each on 16 vCPUs (AMD EPYC).", "HSE06 band edges of a bulk crystal in our DFT code, 2 runs (9 to 16 atoms): 9 to 11 s each on 16 vCPUs (AMD EPYC).", "r²SCAN+rVV10 relaxation of a slab in our DFT code, 3 runs (64 to 136 atoms): 64 to 529 s each on 16 vCPUs (Intel Xeon).", "r²SCAN+rVV10 single point of a slab in our DFT code, 3 runs (64 to 136 atoms): 27 to 104 s each on 16 vCPUs (Intel Xeon)."]}